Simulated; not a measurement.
{"formula": "BaSiB2Se6", "space_group": "P1", "property": "band gap", "method": {"name": "HSE06, without phonons or spin–orbit coupling, but for the values that name the coupling", "program": "dft", "known_error": "In our tests on 150 semiconductors to which it gave 1 to 4 eV, HSE06 missed the measured gap by 0.3 eV on average, and was up to about 1 eV too narrow in ionic ones."}, "notes": ["In our tests on 16 gaps under 4 eV, HSE06 with the coupling was 0.2 eV narrower than measured on average, and it can be 1 eV narrower in an ionic crystal.", "Coordinates of k are in the reciprocal axes of the conventional cell."], "structure": {"cell": {"a": 6.141, "b": 6.246, "c": 6.328, "alpha": 102.12, "beta": 98.9, "gamma": 100.71}, "sites": [["Ba", "1a", 0, 0, 0], ["Si", "1a", 0.4552, 0.2033, 0.5976], ["B", "1a", 0.1884, 0.609, 0.4348], ["B", "1a", 0.6118, 0.468, 0.195], ["Se", "1a", 0.1268, 0.3177, 0.5481], ["Se", "1a", 0.3087, 0.5653, 0.1497], ["Se", "1a", 0.3971, 0.8675, 0.696], ["Se", "1a", 0.5681, 0.1563, 0.2666], ["Se", "1a", 0.7277, 0.4254, 0.895], ["Se", "1a", 0.8834, 0.7137, 0.3986]], "relaxed_in": "r²SCAN", "starting_structure": "a guess, made by putting other elements into another crystal's structure, and relaxing or resizing it with learned potentials"}, "values": {"band_gap_eV": 3.11, "gap_type": "indirect", "valence_top_at": "Γ", "conduction_bottom_at": "zone-boundary point k = (0, 0.5, −0.5)", "least_direct_gap_eV": 3.26, "least_direct_gap_at": "zone-boundary point k = (0.5, 0, −0.5)", "band_gap_with_spin_orbit_eV": 3.05}, "ground_state": {"method": "r²SCAN", "program": "dft", "energy_above_hull_meV_per_atom": 10, "band_gap_eV": 2.65, "magnetic_order": "none"}, "notes_on_the_results": {"notes": ["The gap with spin–orbit coupling is HSE06's, less the 0.06 eV that the coupling takes from the gap in r²SCAN on this structure."]}, "run_times": {"this_property": ["HSE06 single point with band energies (10 atoms, 48 k-points, bands at 10 k-points): 44 s on 16 vCPUs (AMD EPYC).", "r²SCAN+SOC single point with band energies (10 atoms, 48 k-points, with a search for the band edges over many further k-points): 54 s on 16 vCPUs (AMD EPYC).", "Together these used 26 vCPU-minutes.", "Of these, the runs added for a study of the band edges with spin–orbit coupling (methods run: r²SCAN+SOC) used 14 vCPU-minutes.", "A calculation may also rest on runs that weren't added for it."]}}